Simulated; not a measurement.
{"series": "Thermal ALD on C54-TiSi₂(111) with SiH4 and then H2", "what_changes": "the metal's precursor", "about": "These values are gathered from the members' own records, and the series may have further members that aren't given here. A pair of members is compared in the methods that have both. The methods disagree on it if two put it in opposite orders, each by more than any stated margin, and it's otherwise too close to tell if one is within that margin. Signs are counted likewise. A percentage is null where the mean size is within the margin. Agreement between methods doesn't show that they're right.", "quantities": [{"quantity": "the lowest temperature at which the film grows, limited or not, in K", "methods_and_checks": ["Our own mean-field simulations of thermal ALD on one face of the film, every 25 °C from 50 to 650 °C, with rate constants from plane-wave DFT: rev-vdW-DF2's structures and vibrations, and each functional's single points. Doses are 10 Pa of the precursor for 2 s and 100 Pa of each co-reactant for 10 s. optB88-vdW is close kin to rev-vdW-DF2, and RPBE has no dispersion, which can give a molecule a false barrier to landing. The model has only the film's own surface and buries free carbon only where a quantity says so, so it can miss the decomposition that ends a real window. It assumes that by-products never return, so that an uphill cycle can run, that a dose of Si or B limits itself, and that just one layer of a compound film can react in a cycle, and mixes freely. It also assumes that H and a co-reactant's own species don't crowd the precursor's, though in DFT's layers they do. Many windows rest on that, so a note gives rev-vdW-DF2's value with shared crowding where it differs. Each cycle has its own list of steps, whose choice can change a carbon-bearing precursor's growth hundreds of times, and decide whether there is any. A full layer can jam, since a step's products need their whole size in it, which can give a false lack of growth. Growth counts as the film's where it's near its composition, the precursor doesn't go on depositing with its residues, and no one foreign solid stays favoured, with over one atom a nm² of its foreign elements on the face, through all the doses (in unlimited growth, the precursor's) of the last cycle, or of most of the last ones where they swing. One usually is after some dose, so a real film may be impure. Growth doesn't count as self-limited where a longer dose of the precursor, or of a co-reactant with Al or Zn, was found to raise the deposit steeply, to several layers. All four functionals put every checked deposition from a halide, a carbonyl or RuO4 too far uphill, by about half of its enthalpy's mean size, so a lack of growth, or etching, may be false even where they agree. This model missed our pass mark against published processes (70% of each outcome right, and temperatures within 50 K, better than guessing their median and 75% in order). So did an earlier version, whose cases guided its changes. It ran at its own doses, on flat faces, and is fitted to no case, but wasn't built blind to any. Growth counted, self-limited or not, at any temperature that the paper tried, unless one foreign solid stayed favoured. The figures are rev-vdW-DF2's. Its new cases are too few for a pass. Of 6 processes that grew the metal, it grew it in 3, but all of those are just old cases with one more dose. In 6 that grew an oxide or a nitride, it grew no metal, but nothing else either. For 7 precursors, its temperatures of decomposition were a mean 219 K from the published ones (42% of the absolute temperature; +162 K with its sign), or 120 K (23%; +40 K) if their carbon can become graphite, against 85 K for guessing their median. Many of the published ones are only upper bounds, and one is disputed. On the old cases, which are no test of the changes, it grew the metal in 19 of the 24 that did (RPBE in 4, and rev-vdW-DF2 in 2 if every adsorbate crowds every other), and wrongly in 3 of the 11 that didn't. It was off by 78 K (16%; +58 K) in 18 lowest reported temperatures of growth, against 47 K for guessing, and by 267 K (50%; +255 K) in 8 of decomposition, or 126 K (24%; +37 K) with graphite, against 86 K. Temperatures outside 50 to 650 °C count as those ends, and without graphite 9 of the 15 precursors didn't decompose below 650 °C. Most of the processes that grew the metal burn the ligands of Ru, Rh or Ir, and none confirms the model's growth from a chloride, or of a silicide or an aluminide. The model also missed our pass mark on published processes for Co, Cu, Ni, Pt, W and four nitrides, with no silicide or aluminide among them. They were listed beforehand, but the model was then changed after runs on closely related cycles, and a few weren't calculated. In rev-vdW-DF2 it grew the metal in 13 of 15 that did (7 if every adsorbate crowds every other, and 4 in RPBE), though two of those were only a Cu precursor's own decomposition. The count stayed at 13 until more of nitrogen's steps were added, which made it 14, but that came after these results had been seen, so the gain is no test. It grew the metal in just 2 of 12 more that had been set aside as poorer tests. It grew a conducting nitride in 2 of 10 that did, and only from 450 °C. Of 28 that gave an oxide, another nitride or nothing, it wrongly grew the conductor in 11 (4 with that crowding), and nothing in 14. With O₂ or O₃ as the only co-reactant, all 12 processes of Co, Cu, Ni and W really gave oxides, but it gave the metal in 7. It was off by a mean 122 K (23% of the absolute temperature; +89 K with its sign) in 11 lowest reported temperatures of growth, most of all on the nitrides, against 79 K for guessing their median. In 11 temperatures of decomposition, many only bounds and none on Cu or Ni, it was off by 264 K (51%; +264 K), or 135 K (26%; +84 K) with graphite, against 66 K. Those figures count as 650 °C the 2 that didn't grow below that, and the 7 that didn't decompose (1 with graphite)."], "members": [{"member": "Ti(C6H6)2", "note": "None up to 923 K in rev-vdW-DF2, r²SCAN+rVV10, optB88-vdW and RPBE. How much of it would form wasn't calculated. The precursor's carbon has no sink in the model's main runs, so any that stays shuts the face, and limits the growth by assumption. A lack of deposition by the precursor alone, or a window's upper end, is therefore no sign that it's stable. In the other limit, if its carbon can also become graphite with no barrier, which may be too easy, the precursor alone first goes on depositing at 425 °C in rev-vdW-DF2. Only bare C atoms and chains become graphite, so any other fragments can jam the face, and delay that by over 100 K. Near or below the simulated amounts of C* and Si*, DFT's layers rebuild the face or react, so their saturation is unsure, and a real face may go on reacting."}, {"member": "Ti(CH3)2Cp2", "note": "None up to 923 K in rev-vdW-DF2, r²SCAN+rVV10, optB88-vdW and RPBE. The precursor's carbon has no sink in the model's main runs, so any that stays shuts the face, and limits the growth by assumption. A lack of deposition by the precursor alone, or a window's upper end, is therefore no sign that it's stable. In the other limit, if its carbon can also become graphite with no barrier, which may be too easy, the precursor alone first goes on depositing at 475 °C in rev-vdW-DF2. Only bare C atoms and chains become graphite, so any other fragments can jam the face, and delay that by over 100 K. Near or below the simulated amounts of Si*, DFT's layers rebuild the face or react, so their saturation is unsure, and a real face may go on reacting."}, {"member": "Ti(CH3)Cl3", "note": "None up to 923 K in rev-vdW-DF2, r²SCAN+rVV10, optB88-vdW and RPBE. How much of it would form wasn't calculated. The precursor's carbon has no sink in the model's main runs, so any that stays shuts the face, and limits the growth by assumption. A lack of deposition by the precursor alone, or a window's upper end, is therefore no sign that it's stable. Only bare C atoms and chains become graphite, so any other fragments can jam the face, and delay that by over 100 K. That rate is an upper bound, and the pressure can be several powers of ten off, so any etching, onset or end of growth there is unsure. Near or below the simulated amounts of C* and Si*, DFT's layers rebuild the face or react, so their saturation is unsure, and a real face may go on reacting."}, {"member": "Ti(CH3CH(CH3)O)4", "note": "None up to 923 K in rev-vdW-DF2, r²SCAN+rVV10, optB88-vdW and RPBE. The precursor's carbon has no sink in the model's main runs, so any that stays shuts the face, and limits the growth by assumption. A lack of deposition by the precursor alone, or a window's upper end, is therefore no sign that it's stable. In the other limit, if its carbon can also become graphite with no barrier, which may be too easy, the precursor alone first goes on depositing at 650 °C in rev-vdW-DF2. Only bare C atoms and chains become graphite, so any other fragments can jam the face, and delay that by over 100 K. Near or below the simulated amounts of O* and Si*, DFT's layers rebuild the face or react, so their saturation is unsure, and a real face may go on reacting."}, {"member": "Ti(N(CH3)2)2Cl2", "note": "None up to 923 K in rev-vdW-DF2, r²SCAN+rVV10, optB88-vdW and RPBE. Any metal from the precursor by itself grows at this compound face's rates, though it would soon cover the face, so such growth may be false. The precursor's carbon has no sink in the model's main runs, so any that stays shuts the face, and limits the growth by assumption. A lack of deposition by the precursor alone, or a window's upper end, is therefore no sign that it's stable. Only bare C atoms and chains become graphite, so any other fragments can jam the face, and delay that by over 100 K. Near or below the simulated amounts of N* and Si*, DFT's layers rebuild the face or react, so their saturation is unsure, and a real face may go on reacting."}, {"member": "Ti(N(CH3)2)3Cp", "note": "None up to 923 K in rev-vdW-DF2, r²SCAN+rVV10, optB88-vdW and RPBE. The precursor's carbon has no sink in the model's main runs, so any that stays shuts the face, and limits the growth by assumption. A lack of deposition by the precursor alone, or a window's upper end, is therefore no sign that it's stable. In the other limit, if its carbon can also become graphite with no barrier, which may be too easy, the precursor alone first goes on depositing at 575 °C in rev-vdW-DF2. Only bare C atoms and chains become graphite, so any other fragments can jam the face, and delay that by over 100 K. Near or below the simulated amounts of Si*, DFT's layers rebuild the face or react, so their saturation is unsure, and a real face may go on reacting."}, {"member": "Ti(N(CH3)2)4", "note": "None up to 923 K in rev-vdW-DF2, r²SCAN+rVV10, optB88-vdW and RPBE. How much of it would form wasn't calculated. Any metal from the precursor by itself grows at this compound face's rates, though it would soon cover the face, so such growth may be false. The precursor's carbon has no sink in the model's main runs, so any that stays shuts the face, and limits the growth by assumption. A lack of deposition by the precursor alone, or a window's upper end, is therefore no sign that it's stable. Only bare C atoms and chains become graphite, so any other fragments can jam the face, and delay that by over 100 K. Near or below the simulated amounts of N* and Si*, DFT's layers rebuild the face or react, so their saturation is unsure, and a real face may go on reacting."}, {"member": "TiBr4", "note": "None up to 923 K in RPBE. With shared crowding, none. Near or below the simulated amounts of Si*, DFT's layers rebuild the face or react, so their saturation is unsure, and a real face may go on reacting.", "rev-vdW-DF2": 373.0, "optB88-vdW": 498.0}, {"member": "TiCl4", "note": "None up to 923 K in RPBE. With shared crowding, none. Near or below the simulated amounts of Si*, DFT's layers rebuild the face or react, so their saturation is unsure, and a real face may go on reacting.", "rev-vdW-DF2": 523.0, "optB88-vdW": 523.0}, {"member": "TiCpCl3", "note": "None up to 923 K in rev-vdW-DF2, r²SCAN+rVV10, optB88-vdW and RPBE. The precursor's carbon has no sink in the model's main runs, so any that stays shuts the face, and limits the growth by assumption. A lack of deposition by the precursor alone, or a window's upper end, is therefore no sign that it's stable. In the other limit, if its carbon can also become graphite with no barrier, which may be too easy, the precursor alone first goes on depositing at 475 °C in rev-vdW-DF2. Only bare C atoms and chains become graphite, so any other fragments can jam the face, and delay that by over 100 K. Near or below the simulated amounts of C* and Si*, DFT's layers rebuild the face or react, so their saturation is unsure, and a real face may go on reacting."}, {"member": "TiF4", "note": "None up to 923 K in RPBE. With shared crowding, none. TiF3 leaves as fast as its vapour pressure in the model allows at 375 to 425 °C in r²SCAN+rVV10; 325 to 350 °C in optB88-vdW. That rate is an upper bound, and the pressure can be several powers of ten off, so any etching, onset or end of growth there is unsure. In rev-vdW-DF2 at 375 to 400 °C a dose converts or removes nearly all of the main solid in the one layer within reach, so with a deeper reach it might go on. Near or below the simulated amounts of F* and Si*, DFT's layers rebuild the face or react, so their saturation is unsure, and a real face may go on reacting.", "rev-vdW-DF2": 523.0, "optB88-vdW": 448.0}, {"member": "TiI4", "note": "None up to 923 K in RPBE. With shared crowding, none. Near or below the simulated amounts of Si*, DFT's layers rebuild the face or react, so their saturation is unsure, and a real face may go on reacting.", "rev-vdW-DF2": 548.0, "optB88-vdW": 523.0}]}, {"quantity": "the lowest temperature at which the precursor by itself goes on depositing its metal, or a carbide, nitride, oxide or phosphide of it, in K", "methods_and_checks": ["Our own mean-field simulations of thermal ALD on one face of the film, every 25 °C from 50 to 650 °C, with rate constants from plane-wave DFT: rev-vdW-DF2's structures and vibrations, and each functional's single points. Doses are 10 Pa of the precursor for 2 s and 100 Pa of each co-reactant for 10 s. optB88-vdW is close kin to rev-vdW-DF2, and RPBE has no dispersion, which can give a molecule a false barrier to landing. The model has only the film's own surface and buries free carbon only where a quantity says so, so it can miss the decomposition that ends a real window. It assumes that by-products never return, so that an uphill cycle can run, that a dose of Si or B limits itself, and that just one layer of a compound film can react in a cycle, and mixes freely. It also assumes that H and a co-reactant's own species don't crowd the precursor's, though in DFT's layers they do. Many windows rest on that, so a note gives rev-vdW-DF2's value with shared crowding where it differs. Each cycle has its own list of steps, whose choice can change a carbon-bearing precursor's growth hundreds of times, and decide whether there is any. A full layer can jam, since a step's products need their whole size in it, which can give a false lack of growth. Growth counts as the film's where it's near its composition, the precursor doesn't go on depositing with its residues, and no one foreign solid stays favoured, with over one atom a nm² of its foreign elements on the face, through all the doses (in unlimited growth, the precursor's) of the last cycle, or of most of the last ones where they swing. One usually is after some dose, so a real film may be impure. Growth doesn't count as self-limited where a longer dose of the precursor, or of a co-reactant with Al or Zn, was found to raise the deposit steeply, to several layers. All four functionals put every checked deposition from a halide, a carbonyl or RuO4 too far uphill, by about half of its enthalpy's mean size, so a lack of growth, or etching, may be false even where they agree. This model missed our pass mark against published processes (70% of each outcome right, and temperatures within 50 K, better than guessing their median and 75% in order). So did an earlier version, whose cases guided its changes. It ran at its own doses, on flat faces, and is fitted to no case, but wasn't built blind to any. Growth counted, self-limited or not, at any temperature that the paper tried, unless one foreign solid stayed favoured. The figures are rev-vdW-DF2's. Its new cases are too few for a pass. Of 6 processes that grew the metal, it grew it in 3, but all of those are just old cases with one more dose. In 6 that grew an oxide or a nitride, it grew no metal, but nothing else either. For 7 precursors, its temperatures of decomposition were a mean 219 K from the published ones (42% of the absolute temperature; +162 K with its sign), or 120 K (23%; +40 K) if their carbon can become graphite, against 85 K for guessing their median. Many of the published ones are only upper bounds, and one is disputed. On the old cases, which are no test of the changes, it grew the metal in 19 of the 24 that did (RPBE in 4, and rev-vdW-DF2 in 2 if every adsorbate crowds every other), and wrongly in 3 of the 11 that didn't. It was off by 78 K (16%; +58 K) in 18 lowest reported temperatures of growth, against 47 K for guessing, and by 267 K (50%; +255 K) in 8 of decomposition, or 126 K (24%; +37 K) with graphite, against 86 K. Temperatures outside 50 to 650 °C count as those ends, and without graphite 9 of the 15 precursors didn't decompose below 650 °C. Most of the processes that grew the metal burn the ligands of Ru, Rh or Ir, and none confirms the model's growth from a chloride, or of a silicide or an aluminide. The model also missed our pass mark on published processes for Co, Cu, Ni, Pt, W and four nitrides, with no silicide or aluminide among them. They were listed beforehand, but the model was then changed after runs on closely related cycles, and a few weren't calculated. In rev-vdW-DF2 it grew the metal in 13 of 15 that did (7 if every adsorbate crowds every other, and 4 in RPBE), though two of those were only a Cu precursor's own decomposition. The count stayed at 13 until more of nitrogen's steps were added, which made it 14, but that came after these results had been seen, so the gain is no test. It grew the metal in just 2 of 12 more that had been set aside as poorer tests. It grew a conducting nitride in 2 of 10 that did, and only from 450 °C. Of 28 that gave an oxide, another nitride or nothing, it wrongly grew the conductor in 11 (4 with that crowding), and nothing in 14. With O₂ or O₃ as the only co-reactant, all 12 processes of Co, Cu, Ni and W really gave oxides, but it gave the metal in 7. It was off by a mean 122 K (23% of the absolute temperature; +89 K with its sign) in 11 lowest reported temperatures of growth, most of all on the nitrides, against 79 K for guessing their median. In 11 temperatures of decomposition, many only bounds and none on Cu or Ni, it was off by 264 K (51%; +264 K), or 135 K (26%; +84 K) with graphite, against 66 K. Those figures count as 650 °C the 2 that didn't grow below that, and the 7 that didn't decompose (1 with graphite)."], "members": [{"member": "Ti(C6H6)2", "note": "No temperature can be given in rev-vdW-DF2, r²SCAN+rVV10, optB88-vdW and RPBE. The precursor's carbon has no sink in the model's main runs, so any that stays shuts the face, and limits the growth by assumption. A lack of deposition by the precursor alone, or a window's upper end, is therefore no sign that it's stable. In the other limit, if its carbon can also become graphite with no barrier, which may be too easy, the precursor alone first goes on depositing at 425 °C in rev-vdW-DF2. Only bare C atoms and chains become graphite, so any other fragments can jam the face, and delay that by over 100 K. Near or below the simulated amounts of C*, DFT's layers rebuild the face or react, so their saturation is unsure, and a real face may go on reacting."}, {"member": "Ti(CH3)2Cp2", "note": "No temperature can be given in rev-vdW-DF2, r²SCAN+rVV10, optB88-vdW and RPBE. The precursor's carbon has no sink in the model's main runs, so any that stays shuts the face, and limits the growth by assumption. A lack of deposition by the precursor alone, or a window's upper end, is therefore no sign that it's stable. In the other limit, if its carbon can also become graphite with no barrier, which may be too easy, the precursor alone first goes on depositing at 475 °C in rev-vdW-DF2. Only bare C atoms and chains become graphite, so any other fragments can jam the face, and delay that by over 100 K."}, {"member": "Ti(CH3)Cl3", "note": "No temperature can be given in rev-vdW-DF2, r²SCAN+rVV10, optB88-vdW and RPBE. The precursor's carbon has no sink in the model's main runs, so any that stays shuts the face, and limits the growth by assumption. A lack of deposition by the precursor alone, or a window's upper end, is therefore no sign that it's stable. Only bare C atoms and chains become graphite, so any other fragments can jam the face, and delay that by over 100 K. Near or below the simulated amounts of C*, DFT's layers rebuild the face or react, so their saturation is unsure, and a real face may go on reacting."}, {"member": "Ti(CH3CH(CH3)O)4", "note": "No temperature can be given in rev-vdW-DF2, r²SCAN+rVV10, optB88-vdW and RPBE. The precursor's carbon has no sink in the model's main runs, so any that stays shuts the face, and limits the growth by assumption. A lack of deposition by the precursor alone, or a window's upper end, is therefore no sign that it's stable. In the other limit, if its carbon can also become graphite with no barrier, which may be too easy, the precursor alone first goes on depositing at 650 °C in rev-vdW-DF2. Only bare C atoms and chains become graphite, so any other fragments can jam the face, and delay that by over 100 K. Near or below the simulated amounts of O*, DFT's layers rebuild the face or react, so their saturation is unsure, and a real face may go on reacting."}, {"member": "Ti(N(CH3)2)2Cl2", "note": "No temperature can be given in RPBE. Any metal from the precursor by itself grows at this compound face's rates, though it would soon cover the face, so such growth may be false. The precursor's carbon has no sink in the model's main runs, so any that stays shuts the face, and limits the growth by assumption. A lack of deposition by the precursor alone, or a window's upper end, is therefore no sign that it's stable. Only bare C atoms and chains become graphite, so any other fragments can jam the face, and delay that by over 100 K. Near or below the simulated amounts of N*, DFT's layers rebuild the face or react, so their saturation is unsure, and a real face may go on reacting.", "rev-vdW-DF2": 523.0, "r²SCAN+rVV10": 573.0, "optB88-vdW": 548.0}, {"member": "Ti(N(CH3)2)3Cp", "note": "No temperature can be given in rev-vdW-DF2, r²SCAN+rVV10, optB88-vdW and RPBE. The precursor's carbon has no sink in the model's main runs, so any that stays shuts the face, and limits the growth by assumption. A lack of deposition by the precursor alone, or a window's upper end, is therefore no sign that it's stable. In the other limit, if its carbon can also become graphite with no barrier, which may be too easy, the precursor alone first goes on depositing at 575 °C in rev-vdW-DF2. Only bare C atoms and chains become graphite, so any other fragments can jam the face, and delay that by over 100 K."}, {"member": "Ti(N(CH3)2)4", "note": "No temperature can be given in RPBE. With shared crowding, 448 K. Any metal from the precursor by itself grows at this compound face's rates, though it would soon cover the face, so such growth may be false. The precursor's carbon has no sink in the model's main runs, so any that stays shuts the face, and limits the growth by assumption. A lack of deposition by the precursor alone, or a window's upper end, is therefore no sign that it's stable. Only bare C atoms and chains become graphite, so any other fragments can jam the face, and delay that by over 100 K. Near or below the simulated amounts of N*, DFT's layers rebuild the face or react, so their saturation is unsure, and a real face may go on reacting.", "rev-vdW-DF2": 523.0, "r²SCAN+rVV10": 523.0}, {"member": "TiBr4", "note": "None up to 923 K in rev-vdW-DF2, r²SCAN+rVV10, optB88-vdW and RPBE."}, {"member": "TiCl4", "note": "None up to 923 K in rev-vdW-DF2, r²SCAN+rVV10, optB88-vdW and RPBE."}, {"member": "TiCpCl3", "note": "No temperature can be given in rev-vdW-DF2, r²SCAN+rVV10, optB88-vdW and RPBE. The precursor's carbon has no sink in the model's main runs, so any that stays shuts the face, and limits the growth by assumption. A lack of deposition by the precursor alone, or a window's upper end, is therefore no sign that it's stable. In the other limit, if its carbon can also become graphite with no barrier, which may be too easy, the precursor alone first goes on depositing at 475 °C in rev-vdW-DF2. Only bare C atoms and chains become graphite, so any other fragments can jam the face, and delay that by over 100 K. Near or below the simulated amounts of C*, DFT's layers rebuild the face or react, so their saturation is unsure, and a real face may go on reacting."}, {"member": "TiF4", "note": "None up to 923 K in rev-vdW-DF2, r²SCAN+rVV10, optB88-vdW and RPBE. TiF3 leaves as fast as its vapour pressure in the model allows at 375 to 400 °C in r²SCAN+rVV10; 325 to 350 °C in optB88-vdW. That rate is an upper bound, and the pressure can be several powers of ten off, so any etching, onset or end of growth there is unsure. Near or below the simulated amounts of F*, DFT's layers rebuild the face or react, so their saturation is unsure, and a real face may go on reacting."}, {"member": "TiI4", "note": "None up to 923 K in rev-vdW-DF2, r²SCAN+rVV10, optB88-vdW and RPBE."}]}, {"quantity": "the lowest temperature at which one dose of the precursor by itself leaves a C atom a nm² in broken ligands, in K", "methods_and_checks": ["Our own mean-field simulations of thermal ALD on one face of the film, every 25 °C from 50 to 650 °C, with rate constants from plane-wave DFT: rev-vdW-DF2's structures and vibrations, and each functional's single points. Doses are 10 Pa of the precursor for 2 s and 100 Pa of each co-reactant for 10 s. optB88-vdW is close kin to rev-vdW-DF2, and RPBE has no dispersion, which can give a molecule a false barrier to landing. The model has only the film's own surface and buries free carbon only where a quantity says so, so it can miss the decomposition that ends a real window. It assumes that by-products never return, so that an uphill cycle can run, that a dose of Si or B limits itself, and that just one layer of a compound film can react in a cycle, and mixes freely. It also assumes that H and a co-reactant's own species don't crowd the precursor's, though in DFT's layers they do. Many windows rest on that, so a note gives rev-vdW-DF2's value with shared crowding where it differs. Each cycle has its own list of steps, whose choice can change a carbon-bearing precursor's growth hundreds of times, and decide whether there is any. A full layer can jam, since a step's products need their whole size in it, which can give a false lack of growth. Growth counts as the film's where it's near its composition, the precursor doesn't go on depositing with its residues, and no one foreign solid stays favoured, with over one atom a nm² of its foreign elements on the face, through all the doses (in unlimited growth, the precursor's) of the last cycle, or of most of the last ones where they swing. One usually is after some dose, so a real film may be impure. Growth doesn't count as self-limited where a longer dose of the precursor, or of a co-reactant with Al or Zn, was found to raise the deposit steeply, to several layers. All four functionals put every checked deposition from a halide, a carbonyl or RuO4 too far uphill, by about half of its enthalpy's mean size, so a lack of growth, or etching, may be false even where they agree. This model missed our pass mark against published processes (70% of each outcome right, and temperatures within 50 K, better than guessing their median and 75% in order). So did an earlier version, whose cases guided its changes. It ran at its own doses, on flat faces, and is fitted to no case, but wasn't built blind to any. Growth counted, self-limited or not, at any temperature that the paper tried, unless one foreign solid stayed favoured. The figures are rev-vdW-DF2's. Its new cases are too few for a pass. Of 6 processes that grew the metal, it grew it in 3, but all of those are just old cases with one more dose. In 6 that grew an oxide or a nitride, it grew no metal, but nothing else either. For 7 precursors, its temperatures of decomposition were a mean 219 K from the published ones (42% of the absolute temperature; +162 K with its sign), or 120 K (23%; +40 K) if their carbon can become graphite, against 85 K for guessing their median. Many of the published ones are only upper bounds, and one is disputed. On the old cases, which are no test of the changes, it grew the metal in 19 of the 24 that did (RPBE in 4, and rev-vdW-DF2 in 2 if every adsorbate crowds every other), and wrongly in 3 of the 11 that didn't. It was off by 78 K (16%; +58 K) in 18 lowest reported temperatures of growth, against 47 K for guessing, and by 267 K (50%; +255 K) in 8 of decomposition, or 126 K (24%; +37 K) with graphite, against 86 K. Temperatures outside 50 to 650 °C count as those ends, and without graphite 9 of the 15 precursors didn't decompose below 650 °C. Most of the processes that grew the metal burn the ligands of Ru, Rh or Ir, and none confirms the model's growth from a chloride, or of a silicide or an aluminide. The model also missed our pass mark on published processes for Co, Cu, Ni, Pt, W and four nitrides, with no silicide or aluminide among them. They were listed beforehand, but the model was then changed after runs on closely related cycles, and a few weren't calculated. In rev-vdW-DF2 it grew the metal in 13 of 15 that did (7 if every adsorbate crowds every other, and 4 in RPBE), though two of those were only a Cu precursor's own decomposition. The count stayed at 13 until more of nitrogen's steps were added, which made it 14, but that came after these results had been seen, so the gain is no test. It grew the metal in just 2 of 12 more that had been set aside as poorer tests. It grew a conducting nitride in 2 of 10 that did, and only from 450 °C. Of 28 that gave an oxide, another nitride or nothing, it wrongly grew the conductor in 11 (4 with that crowding), and nothing in 14. With O₂ or O₃ as the only co-reactant, all 12 processes of Co, Cu, Ni and W really gave oxides, but it gave the metal in 7. It was off by a mean 122 K (23% of the absolute temperature; +89 K with its sign) in 11 lowest reported temperatures of growth, most of all on the nitrides, against 79 K for guessing their median. In 11 temperatures of decomposition, many only bounds and none on Cu or Ni, it was off by 264 K (51%; +264 K), or 135 K (26%; +84 K) with graphite, against 66 K. Those figures count as 650 °C the 2 that didn't grow below that, and the 7 that didn't decompose (1 with graphite)."], "members": [{"member": "Ti(C6H6)2", "note": "None up to 923 K in RPBE. Perhaps lower in rev-vdW-DF2, r²SCAN+rVV10 and optB88-vdW. The precursor's carbon has no sink in the model's main runs, so any that stays shuts the face, and limits the growth by assumption. A lack of deposition by the precursor alone, or a window's upper end, is therefore no sign that it's stable. In the other limit, if its carbon can also become graphite with no barrier, which may be too easy, the precursor alone first goes on depositing at 425 °C in rev-vdW-DF2. Only bare C atoms and chains become graphite, so any other fragments can jam the face, and delay that by over 100 K. Near or below the simulated amounts of C*, DFT's layers rebuild the face or react, so their saturation is unsure, and a real face may go on reacting.", "rev-vdW-DF2": 323.0, "r²SCAN+rVV10": 323.0, "optB88-vdW": 323.0}, {"member": "Ti(CH3)2Cp2", "note": "None up to 923 K in RPBE. Perhaps lower in rev-vdW-DF2, r²SCAN+rVV10 and optB88-vdW. The precursor's carbon has no sink in the model's main runs, so any that stays shuts the face, and limits the growth by assumption. A lack of deposition by the precursor alone, or a window's upper end, is therefore no sign that it's stable. In the other limit, if its carbon can also become graphite with no barrier, which may be too easy, the precursor alone first goes on depositing at 475 °C in rev-vdW-DF2. Only bare C atoms and chains become graphite, so any other fragments can jam the face, and delay that by over 100 K.", "rev-vdW-DF2": 323.0, "r²SCAN+rVV10": 323.0, "optB88-vdW": 323.0}, {"member": "Ti(CH3)Cl3", "note": "None up to 923 K in RPBE. Perhaps lower in rev-vdW-DF2, r²SCAN+rVV10 and optB88-vdW. The precursor's carbon has no sink in the model's main runs, so any that stays shuts the face, and limits the growth by assumption. A lack of deposition by the precursor alone, or a window's upper end, is therefore no sign that it's stable. Only bare C atoms and chains become graphite, so any other fragments can jam the face, and delay that by over 100 K. Near or below the simulated amounts of C*, DFT's layers rebuild the face or react, so their saturation is unsure, and a real face may go on reacting.", "rev-vdW-DF2": 323.0, "r²SCAN+rVV10": 323.0, "optB88-vdW": 323.0}, {"member": "Ti(CH3CH(CH3)O)4", "note": "None up to 923 K in RPBE. With shared crowding, 398 K. The precursor's carbon has no sink in the model's main runs, so any that stays shuts the face, and limits the growth by assumption. A lack of deposition by the precursor alone, or a window's upper end, is therefore no sign that it's stable. In the other limit, if its carbon can also become graphite with no barrier, which may be too easy, the precursor alone first goes on depositing at 650 °C in rev-vdW-DF2. Only bare C atoms and chains become graphite, so any other fragments can jam the face, and delay that by over 100 K. Near or below the simulated amounts of O*, DFT's layers rebuild the face or react, so their saturation is unsure, and a real face may go on reacting.", "rev-vdW-DF2": 373.0, "r²SCAN+rVV10": 398.0, "optB88-vdW": 398.0}, {"member": "Ti(N(CH3)2)2Cl2", "note": "None up to 923 K in RPBE. With shared crowding, 398 K. Any metal from the precursor by itself grows at this compound face's rates, though it would soon cover the face, so such growth may be false. The precursor's carbon has no sink in the model's main runs, so any that stays shuts the face, and limits the growth by assumption. A lack of deposition by the precursor alone, or a window's upper end, is therefore no sign that it's stable. Only bare C atoms and chains become graphite, so any other fragments can jam the face, and delay that by over 100 K. Near or below the simulated amounts of N*, DFT's layers rebuild the face or react, so their saturation is unsure, and a real face may go on reacting.", "rev-vdW-DF2": 373.0}, {"member": "Ti(N(CH3)2)3Cp", "note": "None up to 923 K in RPBE. The precursor's carbon has no sink in the model's main runs, so any that stays shuts the face, and limits the growth by assumption. A lack of deposition by the precursor alone, or a window's upper end, is therefore no sign that it's stable. In the other limit, if its carbon can also become graphite with no barrier, which may be too easy, the precursor alone first goes on depositing at 575 °C in rev-vdW-DF2. Only bare C atoms and chains become graphite, so any other fragments can jam the face, and delay that by over 100 K.", "rev-vdW-DF2": 398.0}, {"member": "Ti(N(CH3)2)4", "note": "None up to 923 K in RPBE. Perhaps lower in rev-vdW-DF2 and optB88-vdW. Any metal from the precursor by itself grows at this compound face's rates, though it would soon cover the face, so such growth may be false. The precursor's carbon has no sink in the model's main runs, so any that stays shuts the face, and limits the growth by assumption. A lack of deposition by the precursor alone, or a window's upper end, is therefore no sign that it's stable. Only bare C atoms and chains become graphite, so any other fragments can jam the face, and delay that by over 100 K. Near or below the simulated amounts of N*, DFT's layers rebuild the face or react, so their saturation is unsure, and a real face may go on reacting.", "rev-vdW-DF2": 323.0, "r²SCAN+rVV10": 348.0, "optB88-vdW": 323.0}, {"member": "TiCpCl3", "note": "None up to 923 K in RPBE. The precursor's carbon has no sink in the model's main runs, so any that stays shuts the face, and limits the growth by assumption. A lack of deposition by the precursor alone, or a window's upper end, is therefore no sign that it's stable. In the other limit, if its carbon can also become graphite with no barrier, which may be too easy, the precursor alone first goes on depositing at 475 °C in rev-vdW-DF2. Only bare C atoms and chains become graphite, so any other fragments can jam the face, and delay that by over 100 K. Near or below the simulated amounts of C*, DFT's layers rebuild the face or react, so their saturation is unsure, and a real face may go on reacting.", "rev-vdW-DF2": 623.0, "r²SCAN+rVV10": 648.0}]}, {"quantity": "the lowest temperature at which the precursor by itself goes on depositing if its carbon can also become graphite with no barrier, in K", "methods_and_checks": ["Our own mean-field simulations of thermal ALD on one face of the film, every 25 °C from 50 to 650 °C, with rate constants from plane-wave DFT: rev-vdW-DF2's structures and vibrations, and each functional's single points. Doses are 10 Pa of the precursor for 2 s and 100 Pa of each co-reactant for 10 s. optB88-vdW is close kin to rev-vdW-DF2, and RPBE has no dispersion, which can give a molecule a false barrier to landing. The model has only the film's own surface and buries free carbon only where a quantity says so, so it can miss the decomposition that ends a real window. It assumes that by-products never return, so that an uphill cycle can run, that a dose of Si or B limits itself, and that just one layer of a compound film can react in a cycle, and mixes freely. It also assumes that H and a co-reactant's own species don't crowd the precursor's, though in DFT's layers they do. Many windows rest on that, so a note gives rev-vdW-DF2's value with shared crowding where it differs. Each cycle has its own list of steps, whose choice can change a carbon-bearing precursor's growth hundreds of times, and decide whether there is any. A full layer can jam, since a step's products need their whole size in it, which can give a false lack of growth. Growth counts as the film's where it's near its composition, the precursor doesn't go on depositing with its residues, and no one foreign solid stays favoured, with over one atom a nm² of its foreign elements on the face, through all the doses (in unlimited growth, the precursor's) of the last cycle, or of most of the last ones where they swing. One usually is after some dose, so a real film may be impure. Growth doesn't count as self-limited where a longer dose of the precursor, or of a co-reactant with Al or Zn, was found to raise the deposit steeply, to several layers. All four functionals put every checked deposition from a halide, a carbonyl or RuO4 too far uphill, by about half of its enthalpy's mean size, so a lack of growth, or etching, may be false even where they agree. This model missed our pass mark against published processes (70% of each outcome right, and temperatures within 50 K, better than guessing their median and 75% in order). So did an earlier version, whose cases guided its changes. It ran at its own doses, on flat faces, and is fitted to no case, but wasn't built blind to any. Growth counted, self-limited or not, at any temperature that the paper tried, unless one foreign solid stayed favoured. The figures are rev-vdW-DF2's. Its new cases are too few for a pass. Of 6 processes that grew the metal, it grew it in 3, but all of those are just old cases with one more dose. In 6 that grew an oxide or a nitride, it grew no metal, but nothing else either. For 7 precursors, its temperatures of decomposition were a mean 219 K from the published ones (42% of the absolute temperature; +162 K with its sign), or 120 K (23%; +40 K) if their carbon can become graphite, against 85 K for guessing their median. Many of the published ones are only upper bounds, and one is disputed. On the old cases, which are no test of the changes, it grew the metal in 19 of the 24 that did (RPBE in 4, and rev-vdW-DF2 in 2 if every adsorbate crowds every other), and wrongly in 3 of the 11 that didn't. It was off by 78 K (16%; +58 K) in 18 lowest reported temperatures of growth, against 47 K for guessing, and by 267 K (50%; +255 K) in 8 of decomposition, or 126 K (24%; +37 K) with graphite, against 86 K. Temperatures outside 50 to 650 °C count as those ends, and without graphite 9 of the 15 precursors didn't decompose below 650 °C. Most of the processes that grew the metal burn the ligands of Ru, Rh or Ir, and none confirms the model's growth from a chloride, or of a silicide or an aluminide. The model also missed our pass mark on published processes for Co, Cu, Ni, Pt, W and four nitrides, with no silicide or aluminide among them. They were listed beforehand, but the model was then changed after runs on closely related cycles, and a few weren't calculated. In rev-vdW-DF2 it grew the metal in 13 of 15 that did (7 if every adsorbate crowds every other, and 4 in RPBE), though two of those were only a Cu precursor's own decomposition. The count stayed at 13 until more of nitrogen's steps were added, which made it 14, but that came after these results had been seen, so the gain is no test. It grew the metal in just 2 of 12 more that had been set aside as poorer tests. It grew a conducting nitride in 2 of 10 that did, and only from 450 °C. Of 28 that gave an oxide, another nitride or nothing, it wrongly grew the conductor in 11 (4 with that crowding), and nothing in 14. With O₂ or O₃ as the only co-reactant, all 12 processes of Co, Cu, Ni and W really gave oxides, but it gave the metal in 7. It was off by a mean 122 K (23% of the absolute temperature; +89 K with its sign) in 11 lowest reported temperatures of growth, most of all on the nitrides, against 79 K for guessing their median. In 11 temperatures of decomposition, many only bounds and none on Cu or Ni, it was off by 264 K (51%; +264 K), or 135 K (26%; +84 K) with graphite, against 66 K. Those figures count as 650 °C the 2 that didn't grow below that, and the 7 that didn't decompose (1 with graphite)."], "members": [{"member": "Ti(C6H6)2", "note": "No temperature can be given in RPBE. The precursor's carbon has no sink in the model's main runs, so any that stays shuts the face, and limits the growth by assumption. A lack of deposition by the precursor alone, or a window's upper end, is therefore no sign that it's stable. In the other limit, if its carbon can also become graphite with no barrier, which may be too easy, the precursor alone first goes on depositing at 425 °C in rev-vdW-DF2. Only bare C atoms and chains become graphite, so any other fragments can jam the face, and delay that by over 100 K. Near or below the simulated amounts of C*, DFT's layers rebuild the face or react, so their saturation is unsure, and a real face may go on reacting.", "rev-vdW-DF2": 698.0, "r²SCAN+rVV10": 748.0, "optB88-vdW": 723.0}, {"member": "Ti(CH3)2Cp2", "note": "No temperature can be given in RPBE. The precursor's carbon has no sink in the model's main runs, so any that stays shuts the face, and limits the growth by assumption. A lack of deposition by the precursor alone, or a window's upper end, is therefore no sign that it's stable. In the other limit, if its carbon can also become graphite with no barrier, which may be too easy, the precursor alone first goes on depositing at 475 °C in rev-vdW-DF2. Only bare C atoms and chains become graphite, so any other fragments can jam the face, and delay that by over 100 K.", "rev-vdW-DF2": 748.0, "r²SCAN+rVV10": 748.0, "optB88-vdW": 723.0}, {"member": "Ti(CH3)Cl3", "note": "No temperature can be given in RPBE. The precursor's carbon has no sink in the model's main runs, so any that stays shuts the face, and limits the growth by assumption. A lack of deposition by the precursor alone, or a window's upper end, is therefore no sign that it's stable. Only bare C atoms and chains become graphite, so any other fragments can jam the face, and delay that by over 100 K. Near or below the simulated amounts of C*, DFT's layers rebuild the face or react, so their saturation is unsure, and a real face may go on reacting.", "r²SCAN+rVV10": 523.0}, {"member": "Ti(CH3CH(CH3)O)4", "note": "No temperature can be given in r²SCAN+rVV10, optB88-vdW and RPBE. With shared crowding, none. The precursor's carbon has no sink in the model's main runs, so any that stays shuts the face, and limits the growth by assumption. A lack of deposition by the precursor alone, or a window's upper end, is therefore no sign that it's stable. In the other limit, if its carbon can also become graphite with no barrier, which may be too easy, the precursor alone first goes on depositing at 650 °C in rev-vdW-DF2. Only bare C atoms and chains become graphite, so any other fragments can jam the face, and delay that by over 100 K. Near or below the simulated amounts of O*, DFT's layers rebuild the face or react, so their saturation is unsure, and a real face may go on reacting.", "rev-vdW-DF2": 923.0}, {"member": "Ti(N(CH3)2)2Cl2", "note": "No temperature can be given in RPBE. Any metal from the precursor by itself grows at this compound face's rates, though it would soon cover the face, so such growth may be false. The precursor's carbon has no sink in the model's main runs, so any that stays shuts the face, and limits the growth by assumption. A lack of deposition by the precursor alone, or a window's upper end, is therefore no sign that it's stable. Only bare C atoms and chains become graphite, so any other fragments can jam the face, and delay that by over 100 K. Near or below the simulated amounts of N*, DFT's layers rebuild the face or react, so their saturation is unsure, and a real face may go on reacting.", "rev-vdW-DF2": 498.0, "r²SCAN+rVV10": 523.0, "optB88-vdW": 498.0}, {"member": "Ti(N(CH3)2)3Cp", "note": "No temperature can be given in RPBE. With shared crowding, none. The precursor's carbon has no sink in the model's main runs, so any that stays shuts the face, and limits the growth by assumption. A lack of deposition by the precursor alone, or a window's upper end, is therefore no sign that it's stable. In the other limit, if its carbon can also become graphite with no barrier, which may be too easy, the precursor alone first goes on depositing at 575 °C in rev-vdW-DF2. Only bare C atoms and chains become graphite, so any other fragments can jam the face, and delay that by over 100 K.", "rev-vdW-DF2": 848.0, "r²SCAN+rVV10": 773.0, "optB88-vdW": 723.0}, {"member": "Ti(N(CH3)2)4", "note": "No temperature can be given in RPBE. Any metal from the precursor by itself grows at this compound face's rates, though it would soon cover the face, so such growth may be false. The precursor's carbon has no sink in the model's main runs, so any that stays shuts the face, and limits the growth by assumption. A lack of deposition by the precursor alone, or a window's upper end, is therefore no sign that it's stable. Only bare C atoms and chains become graphite, so any other fragments can jam the face, and delay that by over 100 K. Near or below the simulated amounts of N*, DFT's layers rebuild the face or react, so their saturation is unsure, and a real face may go on reacting.", "r²SCAN+rVV10": 448.0}, {"member": "TiCpCl3", "note": "No temperature can be given in RPBE. With shared crowding, 923 K. The precursor's carbon has no sink in the model's main runs, so any that stays shuts the face, and limits the growth by assumption. A lack of deposition by the precursor alone, or a window's upper end, is therefore no sign that it's stable. In the other limit, if its carbon can also become graphite with no barrier, which may be too easy, the precursor alone first goes on depositing at 475 °C in rev-vdW-DF2. Only bare C atoms and chains become graphite, so any other fragments can jam the face, and delay that by over 100 K. Near or below the simulated amounts of C*, DFT's layers rebuild the face or react, so their saturation is unsure, and a real face may go on reacting.", "rev-vdW-DF2": 748.0, "r²SCAN+rVV10": 773.0, "optB88-vdW": 723.0}]}, {"quantity": "the width of the film's window of self-limited growth up to 400 °C, in K (25 for each temperature in it)", "methods_and_checks": ["Our own mean-field simulations of thermal ALD on one face of the film, every 25 °C from 50 to 650 °C, with rate constants from plane-wave DFT: rev-vdW-DF2's structures and vibrations, and each functional's single points. Doses are 10 Pa of the precursor for 2 s and 100 Pa of each co-reactant for 10 s. optB88-vdW is close kin to rev-vdW-DF2, and RPBE has no dispersion, which can give a molecule a false barrier to landing. The model has only the film's own surface and buries free carbon only where a quantity says so, so it can miss the decomposition that ends a real window. It assumes that by-products never return, so that an uphill cycle can run, that a dose of Si or B limits itself, and that just one layer of a compound film can react in a cycle, and mixes freely. It also assumes that H and a co-reactant's own species don't crowd the precursor's, though in DFT's layers they do. Many windows rest on that, so a note gives rev-vdW-DF2's value with shared crowding where it differs. Each cycle has its own list of steps, whose choice can change a carbon-bearing precursor's growth hundreds of times, and decide whether there is any. A full layer can jam, since a step's products need their whole size in it, which can give a false lack of growth. Growth counts as the film's where it's near its composition, the precursor doesn't go on depositing with its residues, and no one foreign solid stays favoured, with over one atom a nm² of its foreign elements on the face, through all the doses (in unlimited growth, the precursor's) of the last cycle, or of most of the last ones where they swing. One usually is after some dose, so a real film may be impure. Growth doesn't count as self-limited where a longer dose of the precursor, or of a co-reactant with Al or Zn, was found to raise the deposit steeply, to several layers. All four functionals put every checked deposition from a halide, a carbonyl or RuO4 too far uphill, by about half of its enthalpy's mean size, so a lack of growth, or etching, may be false even where they agree. This model missed our pass mark against published processes (70% of each outcome right, and temperatures within 50 K, better than guessing their median and 75% in order). So did an earlier version, whose cases guided its changes. It ran at its own doses, on flat faces, and is fitted to no case, but wasn't built blind to any. Growth counted, self-limited or not, at any temperature that the paper tried, unless one foreign solid stayed favoured. The figures are rev-vdW-DF2's. Its new cases are too few for a pass. Of 6 processes that grew the metal, it grew it in 3, but all of those are just old cases with one more dose. In 6 that grew an oxide or a nitride, it grew no metal, but nothing else either. For 7 precursors, its temperatures of decomposition were a mean 219 K from the published ones (42% of the absolute temperature; +162 K with its sign), or 120 K (23%; +40 K) if their carbon can become graphite, against 85 K for guessing their median. Many of the published ones are only upper bounds, and one is disputed. On the old cases, which are no test of the changes, it grew the metal in 19 of the 24 that did (RPBE in 4, and rev-vdW-DF2 in 2 if every adsorbate crowds every other), and wrongly in 3 of the 11 that didn't. It was off by 78 K (16%; +58 K) in 18 lowest reported temperatures of growth, against 47 K for guessing, and by 267 K (50%; +255 K) in 8 of decomposition, or 126 K (24%; +37 K) with graphite, against 86 K. Temperatures outside 50 to 650 °C count as those ends, and without graphite 9 of the 15 precursors didn't decompose below 650 °C. Most of the processes that grew the metal burn the ligands of Ru, Rh or Ir, and none confirms the model's growth from a chloride, or of a silicide or an aluminide. The model also missed our pass mark on published processes for Co, Cu, Ni, Pt, W and four nitrides, with no silicide or aluminide among them. They were listed beforehand, but the model was then changed after runs on closely related cycles, and a few weren't calculated. In rev-vdW-DF2 it grew the metal in 13 of 15 that did (7 if every adsorbate crowds every other, and 4 in RPBE), though two of those were only a Cu precursor's own decomposition. The count stayed at 13 until more of nitrogen's steps were added, which made it 14, but that came after these results had been seen, so the gain is no test. It grew the metal in just 2 of 12 more that had been set aside as poorer tests. It grew a conducting nitride in 2 of 10 that did, and only from 450 °C. Of 28 that gave an oxide, another nitride or nothing, it wrongly grew the conductor in 11 (4 with that crowding), and nothing in 14. With O₂ or O₃ as the only co-reactant, all 12 processes of Co, Cu, Ni and W really gave oxides, but it gave the metal in 7. It was off by a mean 122 K (23% of the absolute temperature; +89 K with its sign) in 11 lowest reported temperatures of growth, most of all on the nitrides, against 79 K for guessing their median. In 11 temperatures of decomposition, many only bounds and none on Cu or Ni, it was off by 264 K (51%; +264 K), or 135 K (26%; +84 K) with graphite, against 66 K. Those figures count as 650 °C the 2 that didn't grow below that, and the 7 that didn't decompose (1 with graphite)."], "members": [{"member": "Ti(C6H6)2", "note": "The precursor's carbon has no sink in the model's main runs, so any that stays shuts the face, and limits the growth by assumption. A lack of deposition by the precursor alone, or a window's upper end, is therefore no sign that it's stable. In the other limit, if its carbon can also become graphite with no barrier, which may be too easy, the precursor alone first goes on depositing at 425 °C in rev-vdW-DF2. Only bare C atoms and chains become graphite, so any other fragments can jam the face, and delay that by over 100 K. Near or below the simulated amounts of C* and Si*, DFT's layers rebuild the face or react, so their saturation is unsure, and a real face may go on reacting.", "rev-vdW-DF2": 0.0, "optB88-vdW": 0.0, "RPBE": 0.0}, {"member": "Ti(CH3)2Cp2", "note": "The precursor's carbon has no sink in the model's main runs, so any that stays shuts the face, and limits the growth by assumption. A lack of deposition by the precursor alone, or a window's upper end, is therefore no sign that it's stable. In the other limit, if its carbon can also become graphite with no barrier, which may be too easy, the precursor alone first goes on depositing at 475 °C in rev-vdW-DF2. Only bare C atoms and chains become graphite, so any other fragments can jam the face, and delay that by over 100 K. Near or below the simulated amounts of Si*, DFT's layers rebuild the face or react, so their saturation is unsure, and a real face may go on reacting.", "rev-vdW-DF2": 0.0, "optB88-vdW": 0.0, "RPBE": 0.0}, {"member": "Ti(CH3)Cl3", "note": "The precursor's carbon has no sink in the model's main runs, so any that stays shuts the face, and limits the growth by assumption. A lack of deposition by the precursor alone, or a window's upper end, is therefore no sign that it's stable. Only bare C atoms and chains become graphite, so any other fragments can jam the face, and delay that by over 100 K. That rate is an upper bound, and the pressure can be several powers of ten off, so any etching, onset or end of growth there is unsure. Near or below the simulated amounts of C* and Si*, DFT's layers rebuild the face or react, so their saturation is unsure, and a real face may go on reacting.", "rev-vdW-DF2": 0.0, "optB88-vdW": 0.0, "RPBE": 0.0}, {"member": "Ti(CH3CH(CH3)O)4", "note": "The precursor's carbon has no sink in the model's main runs, so any that stays shuts the face, and limits the growth by assumption. A lack of deposition by the precursor alone, or a window's upper end, is therefore no sign that it's stable. In the other limit, if its carbon can also become graphite with no barrier, which may be too easy, the precursor alone first goes on depositing at 650 °C in rev-vdW-DF2. Only bare C atoms and chains become graphite, so any other fragments can jam the face, and delay that by over 100 K. Near or below the simulated amounts of O* and Si*, DFT's layers rebuild the face or react, so their saturation is unsure, and a real face may go on reacting.", "rev-vdW-DF2": 0.0, "optB88-vdW": 0.0, "RPBE": 0.0}, {"member": "Ti(N(CH3)2)2Cl2", "note": "Any metal from the precursor by itself grows at this compound face's rates, though it would soon cover the face, so such growth may be false. The precursor's carbon has no sink in the model's main runs, so any that stays shuts the face, and limits the growth by assumption. A lack of deposition by the precursor alone, or a window's upper end, is therefore no sign that it's stable. Only bare C atoms and chains become graphite, so any other fragments can jam the face, and delay that by over 100 K. Near or below the simulated amounts of N* and Si*, DFT's layers rebuild the face or react, so their saturation is unsure, and a real face may go on reacting.", "rev-vdW-DF2": 0.0, "optB88-vdW": 0.0, "RPBE": 0.0}, {"member": "Ti(N(CH3)2)3Cp", "note": "The precursor's carbon has no sink in the model's main runs, so any that stays shuts the face, and limits the growth by assumption. A lack of deposition by the precursor alone, or a window's upper end, is therefore no sign that it's stable. In the other limit, if its carbon can also become graphite with no barrier, which may be too easy, the precursor alone first goes on depositing at 575 °C in rev-vdW-DF2. Only bare C atoms and chains become graphite, so any other fragments can jam the face, and delay that by over 100 K. Near or below the simulated amounts of Si*, DFT's layers rebuild the face or react, so their saturation is unsure, and a real face may go on reacting.", "rev-vdW-DF2": 0.0, "optB88-vdW": 0.0, "RPBE": 0.0}, {"member": "Ti(N(CH3)2)4", "note": "Any metal from the precursor by itself grows at this compound face's rates, though it would soon cover the face, so such growth may be false. The precursor's carbon has no sink in the model's main runs, so any that stays shuts the face, and limits the growth by assumption. A lack of deposition by the precursor alone, or a window's upper end, is therefore no sign that it's stable. Only bare C atoms and chains become graphite, so any other fragments can jam the face, and delay that by over 100 K. Near or below the simulated amounts of N* and Si*, DFT's layers rebuild the face or react, so their saturation is unsure, and a real face may go on reacting.", "rev-vdW-DF2": 0.0, "optB88-vdW": 0.0, "RPBE": 0.0}, {"member": "TiBr4", "note": "With shared crowding, 0 K. Near or below the simulated amounts of Si*, DFT's layers rebuild the face or react, so their saturation is unsure, and a real face may go on reacting.", "RPBE": 0.0}, {"member": "TiCl4", "note": "With shared crowding, 0 K. Near or below the simulated amounts of Si*, DFT's layers rebuild the face or react, so their saturation is unsure, and a real face may go on reacting.", "RPBE": 0.0}, {"member": "TiCpCl3", "note": "The precursor's carbon has no sink in the model's main runs, so any that stays shuts the face, and limits the growth by assumption. A lack of deposition by the precursor alone, or a window's upper end, is therefore no sign that it's stable. In the other limit, if its carbon can also become graphite with no barrier, which may be too easy, the precursor alone first goes on depositing at 475 °C in rev-vdW-DF2. Only bare C atoms and chains become graphite, so any other fragments can jam the face, and delay that by over 100 K. Near or below the simulated amounts of C* and Si*, DFT's layers rebuild the face or react, so their saturation is unsure, and a real face may go on reacting.", "rev-vdW-DF2": 0.0, "optB88-vdW": 0.0, "RPBE": 0.0}, {"member": "TiF4", "note": "With shared crowding, 0 K. TiF3 leaves as fast as its vapour pressure in the model allows at 375 to 425 °C in r²SCAN+rVV10; 325 to 350 °C in optB88-vdW. That rate is an upper bound, and the pressure can be several powers of ten off, so any etching, onset or end of growth there is unsure. In rev-vdW-DF2 at 375 to 400 °C a dose converts or removes nearly all of the main solid in the one layer within reach, so with a deeper reach it might go on. Near or below the simulated amounts of F* and Si*, DFT's layers rebuild the face or react, so their saturation is unsure, and a real face may go on reacting.", "RPBE": 0.0}, {"member": "TiI4", "note": "With shared crowding, 0 K. Near or below the simulated amounts of Si*, DFT's layers rebuild the face or react, so their saturation is unsure, and a real face may go on reacting.", "RPBE": 0.0}]}]}